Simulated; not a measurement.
{"formula": "VPt7Ge2", "space_group": "I4/mmm", "property": "magnetic ground state among collinear orders", "method": {"name": "r²SCAN", "program": "dft", "known_error": "On metals of V to Ni other than oxides and halides in our tests, it told rightly whether a magnet has a net moment or is an antiferromagnet in 82 of 96, made strong magnets' net moments 14% too large on average, and gave moments to 13 of 22 that have no magnetic order. Its competing phases and elements may have used any of our builds. Put on one zero, their energies agreed within 0.13 meV per atom in nine of ten, but about one magnetic run in fifty ended in another state."}, "notes": ["The moments are spins alone, and a site's is that within a sphere whose radius is about 0.4 of its atom's shortest bond.", "The values with spin–orbit coupling rest on a further run, with no atom moved and the spins started along c. All the others leave it out.", "Plain r²SCAN's moments in the antiferromagnetic metals that we tested were about right where the measured ones are large, but 1 to 2 μB too high where those are about 2 μB or less. Plain r²SCAN also gives moments, small or large, to many metals that have no magnetic order."], "caution": "Some of these results are doubtful; see the notes after them.", "structure": {"cell": {"a": 3.945, "c": 20.443}, "sites": [["V", "2a", 0, 0, 0], ["Pt", "2b", 0, 0, 0.5], ["Pt", "4d", 0, 0.5, 0.25], ["Pt", "8g", 0, 0.5, 0.0949], ["Ge", "4e", 0, 0, 0.3274]], "relaxed_in": "r²SCAN", "starting_structure": "a guess, made by putting other elements into another crystal's structure, and relaxing or resizing it with learned potentials"}, "values": {"magnetic_order": "antiferromagnetic", "kind_of_order_is_decided_in_this_method": true, "net_moment_μB_per_formula_unit": 0.0, "site_moments_μB": {"V": [1.65, -1.65]}, "with_spin_orbit": {"sizes_of_spin_moments_μB": {"V": 1.63}}, "without_it_on_the_same_k_points": {"sizes_of_spin_moments_μB": {"V": 1.65}}, "list_of_orders": [{"order": "the ground state's order (spins opposed in all of the V–V pairs at 3.95 Å and half at 10.56 Å)", "energy_meV_per_magnetic_atom": -6.3}, {"order": "parallel spins", "energy_meV_per_magnetic_atom": 0}, {"order": "spins opposed in none of the V–V pairs at 3.95 Å and all at 10.56 Å", "energy_meV_per_magnetic_atom": 9.7}, {"order": "spins opposed in 3/4 of the V–V pairs at 3.95 Å and half at 10.56 Å", "energy_meV_per_magnetic_atom": 36}]}, "ground_state": {"method": "r²SCAN", "program": "dft", "energy_above_hull_meV_per_atom": 21}, "notes_on_the_results": {"notes": ["By their coarse meshes of k-points, the list's energies can be several meV off.", "Spins are opposed in all of the V–V pairs at 3.95 Å and in none at 5.58 Å. The spins form alternating (110) layers, 2.8 Å apart.", "This is the lowest state found from six collinear starts. The list's distances and energies, per V, are from rougher runs with fewer k-points, on the structure relaxed from parallel spins. With the two compared states relaxed and with the full k-points, this state lies 6.1 meV per V below parallel spins. The list leaves out further states, from +53 up."]}}